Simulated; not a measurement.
{"series": "Wet etching by two HF, with 3 further water molecules: MO₂(OH)–OMO₂OH", "what_changes": "the element M", "about": "These values are gathered from the members' own records, and the series may have further members that aren't given here. A pair of members is compared in the methods that have both. The methods disagree on it if two put it in opposite orders, each by more than any stated margin, and it's otherwise too close to tell if one is within that margin. Signs are counted likewise. A percentage is null where the mean size is within the margin. Agreement between methods doesn't show that they're right.", "quantities": [{"quantity": "the free-energy barrier at 25 °C, in kJ/mol, as the largest rise from the separate reactants, their complex or an intermediate", "methods_and_checks": ["Each cluster is a free molecule, whose name gives the bond that breaks after a dash, or as atoms 1 and 2 of its SMILES, and one step's rate isn't a film's etch rate. The functionals' values are def2-TZVPD single points by PySCF 2.15.1, in SMD water unless another continuum is named, on B3LYP-D4's structures, which a learned potential proposed, and with B3LYP-D4's vibrations. Any CCSD(T) is Psi4 1.11's DLPNO, with MP2's correction to the basis limit and ωB97M-V's solvation. The separate reactants are the cluster alone, and the etchant with its waters, each at 1 mol/L but for water, which is pure. Every method's barrier is along the path whose top is the lowest found by ωB97M-V, though it may start from a minimum beside that path, and every method's highest free energy is on that same path, which needn't be the lowest by the other methods. These calculations missed their check against measurements. ωB97M-V's barriers are 13 kJ/mol (17%) off on average for molecules in water, and order 49 of 53 clearly different pairs rightly, but its differences are about as far off as the measured ones are large. Against films' etch rates it's 27 kJ/mol (30%) off for Si, Ge and their compounds, and 44 (54%) too low for metals' oxides. It orders only 24 of 35 clear pairs of films rightly, and wrongly makes nitride faster than silica in dilute HF, and Ge slower than Si in H₂O₂.", "A metal starts with at most four neighbours here, fewer than it has in many solids, and so may react far more easily than its film. Its levels include its uptake of water, which is taken to be fast, so they aren't like for like with a nonmetal's. It can take up only the case's own few waters, which it shares with any second metal, so it may still have too few.", "The etchant's parts start together, and the cost of bringing them together from a dilute bath is left out."], "members": [{"member": "MoO₂(OH)–OMoO₂OH", "note": "Binding first. Its zero leaves out the coming together of HF and HF from a dilute bath, whose free energy is +4 kJ/mol by ωB97M-V at 1 mol/L, from three waters round each. Its record lists a doubt.", "ωB97M-V": 21.6, "PBE0-D3(BJ)": 37.5, "r²SCAN-D4": 29.0, "LC-ωPBE-D3(BJ)": 25.6, "ωB97M-V in C-PCM": 35.0}, {"member": "WO₂(OH)–OWO₂OH", "note": "Binding first. Its zero leaves out the coming together of HF and HF from a dilute bath, whose free energy is +4 kJ/mol by ωB97M-V at 1 mol/L, from three waters round each.", "ωB97M-V": 55.3, "PBE0-D3(BJ)": 49.4, "r²SCAN-D4": 49.9, "LC-ωPBE-D3(BJ)": 51.7, "ωB97M-V in C-PCM": 65.2}], "agreement": {"margin": 4.0, "all methods": {"on_each_member's_sign": {"agree": 2, "disagree": 0}, "on_each_pair's_order": {"agree": 1, "disagree": 0}}, "PBE0-D3(BJ) against ωB97M-V": {"on_each_member's_sign": {"agree": 2, "disagree": 0}, "on_each_pair's_order": {"agree": 1, "disagree": 0}, "mean_difference": 5.0, "mean_absolute_difference_as_percent_of_the_mean_size": 28.3, "mean_absolute_difference_in_changes_between_members_as_percent_of_their_mean_size": 64.7}, "r²SCAN-D4 against ωB97M-V": {"on_each_member's_sign": {"agree": 2, "disagree": 0}, "on_each_pair's_order": {"agree": 1, "disagree": 0}, "mean_difference": 1.0, "mean_absolute_difference_as_percent_of_the_mean_size": 16.6, "mean_absolute_difference_in_changes_between_members_as_percent_of_their_mean_size": 38.0}, "LC-ωPBE-D3(BJ) against ωB97M-V": {"on_each_member's_sign": {"agree": 2, "disagree": 0}, "on_each_pair's_order": {"agree": 1, "disagree": 0}, "mean_difference": 0.2, "mean_absolute_difference_as_percent_of_the_mean_size": 9.9, "mean_absolute_difference_in_changes_between_members_as_percent_of_their_mean_size": 22.6}, "ωB97M-V in C-PCM against ωB97M-V": {"on_each_member's_sign": {"agree": 2, "disagree": 0}, "on_each_pair's_order": {"agree": 1, "disagree": 0}, "mean_difference": 11.7, "mean_absolute_difference_as_percent_of_the_mean_size": 30.3, "mean_absolute_difference_in_changes_between_members_as_percent_of_their_mean_size": 10.4}}}, {"quantity": "the path's highest free energy above the separate reactants at 25 °C, in kJ/mol", "methods_and_checks": ["Each cluster is a free molecule, whose name gives the bond that breaks after a dash, or as atoms 1 and 2 of its SMILES, and one step's rate isn't a film's etch rate. The functionals' values are def2-TZVPD single points by PySCF 2.15.1, in SMD water unless another continuum is named, on B3LYP-D4's structures, which a learned potential proposed, and with B3LYP-D4's vibrations. Any CCSD(T) is Psi4 1.11's DLPNO, with MP2's correction to the basis limit and ωB97M-V's solvation. The separate reactants are the cluster alone, and the etchant with its waters, each at 1 mol/L but for water, which is pure. Every method's barrier is along the path whose top is the lowest found by ωB97M-V, though it may start from a minimum beside that path, and every method's highest free energy is on that same path, which needn't be the lowest by the other methods. These calculations missed their check against measurements. ωB97M-V's barriers are 13 kJ/mol (17%) off on average for molecules in water, and order 49 of 53 clearly different pairs rightly, but its differences are about as far off as the measured ones are large. Against films' etch rates it's 27 kJ/mol (30%) off for Si, Ge and their compounds, and 44 (54%) too low for metals' oxides. It orders only 24 of 35 clear pairs of films rightly, and wrongly makes nitride faster than silica in dilute HF, and Ge slower than Si in H₂O₂.", "A metal starts with at most four neighbours here, fewer than it has in many solids, and so may react far more easily than its film. Its levels include its uptake of water, which is taken to be fast, so they aren't like for like with a nonmetal's. It can take up only the case's own few waters, which it shares with any second metal, so it may still have too few.", "The etchant's parts start together, and the cost of bringing them together from a dilute bath is left out."], "members": [{"member": "MoO₂(OH)–OMoO₂OH", "ωB97M-V": 18.1, "PBE0-D3(BJ)": 34.3, "r²SCAN-D4": 17.5, "LC-ωPBE-D3(BJ)": 23.0, "ωB97M-V in C-PCM": 1.8}, {"member": "WO₂(OH)–OWO₂OH", "ωB97M-V": -7.6, "PBE0-D3(BJ)": 12.9, "r²SCAN-D4": -12.1, "LC-ωPBE-D3(BJ)": -6.9, "ωB97M-V in C-PCM": -31.9}], "agreement": {"margin": 4.0, "all methods": {"on_each_member's_sign": {"agree": 0, "disagree": 1, "too_close_to_tell": 1}, "on_each_pair's_order": {"agree": 1, "disagree": 0}}, "PBE0-D3(BJ) against ωB97M-V": {"on_each_member's_sign": {"agree": 1, "disagree": 1}, "on_each_pair's_order": {"agree": 1, "disagree": 0}, "mean_difference": 18.3, "mean_absolute_difference_as_percent_of_the_mean_size": 142.8, "mean_absolute_difference_in_changes_between_members_as_percent_of_their_mean_size": 16.7}, "r²SCAN-D4 against ωB97M-V": {"on_each_member's_sign": {"agree": 2, "disagree": 0}, "on_each_pair's_order": {"agree": 1, "disagree": 0}, "mean_difference": -2.55, "mean_absolute_difference_as_percent_of_the_mean_size": 19.8, "mean_absolute_difference_in_changes_between_members_as_percent_of_their_mean_size": 15.2}, "LC-ωPBE-D3(BJ) against ωB97M-V": {"on_each_member's_sign": {"agree": 2, "disagree": 0}, "on_each_pair's_order": {"agree": 1, "disagree": 0}, "mean_difference": 2.8, "mean_absolute_difference_as_percent_of_the_mean_size": 21.8, "mean_absolute_difference_in_changes_between_members_as_percent_of_their_mean_size": 16.3}, "ωB97M-V in C-PCM against ωB97M-V": {"on_each_member's_sign": {"agree": 1, "disagree": 0, "too_close_to_tell": 1}, "on_each_pair's_order": {"agree": 1, "disagree": 0}, "mean_difference": -20.3, "mean_absolute_difference_as_percent_of_the_mean_size": 158.0, "mean_absolute_difference_in_changes_between_members_as_percent_of_their_mean_size": 31.1}}}]}